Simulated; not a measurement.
{"reaction": "Mo(CH2CHCH2)Cp(CO) + SiH2Cl2 → MoH(CH2CHCH2)(SiHCl2)Cp(CO)", "what": "Oxidative addition in the gas: the metal inserts into the Si–H bond of SiH2Cl2.", "abbreviations": {"Cp": "cyclopentadienyl, C5H5", "CH2CHCH2": "allyl"}, "about": "One reaction of two uncharged molecules in the gas. The first is a precursor for atomic layer or chemical vapour deposition, a fragment of one or the product of its earlier exchanges, and the other a co-reactant, etchant, by-product or radical that it may meet. Such reactions run where doses overlap, and are only analogues of those on a surface. The reaction was listed by rule, so the same pair may react faster in another way, and its molecules may never have been made. Each is taken as a monomer, though some, such as BH3 and many of Al's, dimerise. Formulas show which atoms are joined, and no multiple bonds.", "method": {"program": "PySCF 2.15.1, in Gaussian basis sets with density fitting. Elements beyond Kr have scalar-relativistic core potentials, and lighter ones no relativity.", "search": "The learned potential OrbMol-v2 searched each molecule's shapes, conformers and spins. It sought the path from random guesses with the bonds half made, and by drawing the free molecules together, and followed each saddle down on both sides. Isomers of one complex are taken to interconvert freely.", "structures": "The lowest few forms of each molecule and the lowest path's saddles were relaxed in ωB97X-D3(BJ), in def2-TZVP with def2-SVP on C and H. So were that path's intermediates, and the reactants' complex and the deepest one where the potential binds them by over 34 kJ/mol, in one whole spin. That functional also gave the harmonic vibrations (by finite differences), the dipoles, the Mayer bond orders and the Hirshfeld charges, whose free atoms are spherical, spin-restricted Hartree–Fock ones.", "energies": "Single points on those structures in def2-TZVPD, with no counterpoise correction. ωB97M-V is the main method, and each molecule has the spin that is lowest in it. Open shells are unrestricted, and so is a singlet saddle, pair's complex or molecule with a partly filled d shell, where ωB97X-D3(BJ) finds that lower. Those states were tested for stability only in that functional, from which the others start. The d⁰ molecules of Cr, Ru and Os were tested too, unless a doubt says otherwise, but are taken as open shells only where all four functionals prefer that by 8 kJ/mol or more, since exact exchange favours it. Other singlet molecules are restricted and untested. r²SCAN has no exact exchange, and usually puts barriers too low. Spin–orbit coupling is left out, but for the levels of free O, OH and halogen atoms, which are from separate first-order PBE0 runs in our DFT code.", "thermal_terms": "Ideal gases at 1 bar, of rigid rotors with unscaled harmonic vibrations, each in one conformer. The entropy of modes under about 100 cm⁻¹ is damped by Grimme's formula. All the methods share these terms.", "rates": "Transition-state theory from the free reactants over each saddle, with Eckart's tunnelling. That is in series with their meeting, as hard spheres 5 Å across, and with the products' parting, by detailed balance with such a meeting (or for a single product, with its falling apart at kT/h). They're forward rates, in the limit of high pressure, with any complex in a steady state. An error of 10 kJ/mol changes one eightfold at 300 °C. The shared entropies' error can be tenfold too, and isn't in the spread."}, "known_errors": ["Against measurements on small molecules, ωB97M-V missed three of our five marks. Its reaction enthalpies are off by 7 kJ/mol on average (8%) in 27 cases with no transition metal, which passed, and by 20 (24%) in 14 with one, which missed. Its 16 rates of abstraction are off threefold on average, which passed. Its 12 other rates are off twentyfold, and their changes between like cases by 106%, which missed. The worst are its only two of transition metals: Ti(NMe2)4 with NH3 is ten million times too slow, for no known reason, and Fe(CO)4 with H2, which changes spin, 20,000 times too fast. Its 20 activation energies are off by 7 kJ/mol (42%), which missed. In that order CCSD(T), which lacks that Ti case, is off by 6%, 16%, elevenfold, eightfold and 21%. Four more cases have no calculated rate. Nearly all the rates are of silanes and germanes, and none is of Mo, W, Ru, Rh or Ir, nor of an exchange between centres, a silylation, an addition to an oxo or a transfer of O.", "In 47 random cases with a rate, most of them small, a separate search from other random starts gave one over ten times higher in 1 (2%), by 300,000 times, and over ten times lower in 2.", "DFT refines only the potential's lowest saddle for a stage, unless that fails. "], "molecules": {"Mo(CH2CHCH2)Cp(CO)": {"spin": "singlet", "other_spins_over_it_kJ_mol": {"triplet": {"ωB97M-V": 10.3, "PW6B95-D3(BJ)": 19.9, "PBE0-D3(BJ)": 11.0, "r²SCAN-D4": 9.8}}, "charges_e": ["Mo +0.43"], "dipole_D": 2.47, "symmetry_number": 1}, "SiH2Cl2": {"spin": "singlet", "reacting_bonds": ["Si–H 1.47 Å, order 0.94"], "charges_e": ["Si +0.35"], "dipole_D": 1.23, "symmetry_number": 2}, "MoH(CH2CHCH2)(SiHCl2)Cp(CO)": {"spin": "singlet", "reacting_bonds": ["Mo–Si 2.42 Å, order 0.91", "Mo–H 1.70 Å, order 0.60"], "charges_e": ["Mo +0.35"], "dipole_D": 5.95, "symmetry_number": 1}}, "the_parted_bond_in_the_product": "Si–H 2.04 Å, order 0.17", "reaction_enthalpy_at_298_K_kJ_mol": {"ωB97M-V": -151.9, "PW6B95-D3(BJ)": -154.2, "PBE0-D3(BJ)": -166.4, "r²SCAN-D4": -154.5, "range": "14.5 kJ/mol, 9% of their mean size", "signs": "agree"}, "of_which_zero_point_kJ_mol": 8.4, "reaction_entropy_at_298_K_J_mol_K": -188.0, "ωB97M-V_reaction_free_energy_at_1_bar_kJ_mol": {"100 °C": -81.1, "200 °C": -61.5, "300 °C": -42.0, "400 °C": -22.6}, "paths": [{"whole_spin": "singlet", "tries": 396, "path": "The lowest found. A lower one may exist.", "stages": [{"no_barrier": "On the potential the free reactants can fall together with no barrier into an intermediate, whose lowest isomer, with the allyl turned round, in DFT relaxes on to a form of the product. ωB97X-D3(BJ) single points at 22 places on that approach, from +11 to -168 kJ/mol over those molecules in their lowest spins, show none over 4 kJ/mol, though one between two of them wouldn't show, and that functional and basis tend to bind more than ωB97M-V does."}], "lowest_complexes_found": [{"what": "the reactants' complex", "enthalpy_over_the_free_reactants_at_298_K_kJ_mol": {"ωB97M-V": -61.4, "PW6B95-D3(BJ)": -67.1, "PBE0-D3(BJ)": -66.9, "r²SCAN-D4": -63.6, "range": "5.7 kJ/mol, 9% of their mean size", "signs": "agree"}, "entropy_at_298_K_J_mol_K": -176.8, "parting": ["Si–H 1.47 Å, order 0.94"], "forming": ["Mo–Si 3.42 Å, order 0.08", "Mo–H 3.50 Å, order 0.00"], "other_bonds_between_the_two": ["Mo–Cl 2.59 Å, order 0.38"], "charge_on_the_first_reactants_atoms_e": -0.1}]}], "rates": {"no_saddle": "The methods enter only by the reaction's free energy, so their agreement says nothing of the rate's error.", "°C": [100, 200, 300, 400], "log10_rate_constant_cm3_per_molecule_and_s": {"hard spheres": [-9.6, -9.5, -9.5, -9.5]}, "ωB97M-V_log10_chance_per_collision": [0.0, 0.0, 0.0, 0.0], "ωB97M-V_limited_at_300_°C_by": "the reactants' meeting, so this is only a ceiling, and the need to line up can make the real rate far lower"}, "doubts": ["A single product has to lose its energy in collisions, so at a reactor's low pressure the rate can be far lower, or the product may fall apart in another way."], "run_times": ["search over shapes, conformers and spins, with the learned potential OrbMol-v2, 2 runs (5 to 21 atoms): 13 to 292 s each on 4 vCPUs (AMD EPYC, Intel Xeon).", "ωB97X-D3(BJ) relaxations and vibrations, and single points in four functionals, in PySCF (21 atoms): 5,896 s on 8 vCPUs (AMD EPYC).", "ωB97X-D3(BJ) relaxations and vibrations, and single points in four functionals, in PySCF (5 atoms): 66 s on 4 vCPUs (AMD EPYC).", "search over shapes, conformers and spins, with the learned potential OrbMol-v2 (26 atoms): 207 s on 16 vCPUs (AMD EPYC).", "ωB97X-D3(BJ) relaxations and vibrations, and single points in four functionals, in PySCF (26 atoms): 6,032 s on 16 vCPUs (AMD EPYC).", "search for a reaction's path, with the learned potential OrbMol-v2, 2 runs (26 atoms): 2,302 to 3,633 s each on 16 vCPUs (AMD EPYC).", "ωB97X-D3(BJ) single points along a path, in PySCF (26 atoms): 1,495 s on 16 vCPUs (Intel Xeon).", "ωB97X-D3(BJ) saddle search and vibrations, and single points in four functionals, in PySCF (26 atoms): 9,070 s on 16 vCPUs (Intel Xeon).", "ωB97X-D3(BJ) relaxation of a complex, its vibrations, and single points in four functionals, in PySCF, 2 runs (26 atoms): 5,278 to 5,593 s each on 16 vCPUs (AMD EPYC)."]}